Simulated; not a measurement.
{"property": "nucleation of a metal on a surface: a small cluster, flat against heaped", "metal": "W", "atoms": 5, "substrate": "bare wurtzite ZnO(10-10)", "series": ["W clusters on bare wurtzite ZnO(10-10), by the number of atoms", "Clusters of 5 atoms on bare wurtzite ZnO(10-10), by the metal", "Clusters of 5 W atoms, by the substrate"], "slab": "The slab was cut from the bulk crystal, with 4 bilayers, of which the lowest 2 are held. Its back is bare and relaxed. Its cell has 128 atoms.", "method": "Plane-wave PAW DFT, with a dipole correction, a 2×2 k-mesh shifted off Γ and 0.03 eV of Gaussian smearing, from which the energies are extrapolated to none. r²SCAN+rVV10 (cutoff 570 eV) chose the structures. PBEsol (510 eV) and rev-vdW-DF2 (510 eV) relaxed those again wherever they give a value, with no wider search. All are on r²SCAN+rVV10's lattice. In the DFT code each final energy had a search for lower electronic states with collinear spins, which doesn't try every magnetic order. There is no spin–orbit, zero-point or thermal term, and no vibrations were calculated. The free atom is in each method's lowest state, which needn't be the real atom's.", "search": "The learned potentials PET-MAD-S v1.6.0 and PET-OMat-S v1.0.0 (with D3) and a third one relaxed 490 random, grown and altered starts, and any that split or came within 4.3 Å of its periodic image was dropped. r²SCAN+rVV10 at 450 eV on a 1×1 k-mesh shifted off Γ began to relax 31 of their low structures, and went on with 9, of which 4 had the full settings. A potential also chose some of the relaxations' steps, but every structure here ends on DFT's own forces (at most 0.06 eV/Å, or 0.08 in the other relaxed methods).", "definitions": "A cluster is heaped if an atom sits on top of others, or stands over 1.2 Å above one and clearly further from the slab, so an upright one counts. Any other is called flat, and can be tilted, puckered or even three-dimensional. Either may be a saddle. One under which a bond of the slab has parted counts apart, as reacted. Reactions, alloying and defects weren't searched for. But for their difference, the energies are of the lower of flat and heaped, and a positive binding is a gain.", "known_errors": "This method missed our own marks against measurements. In r²SCAN+rVV10, dimers' binding on metals had a median error of 47% (0.09 eV; always guessing the measured median gives 34%), too strong in 6 of 14, with the right sign in 10 of 11 changes over 0.1 eV. Lone atoms' binding, nearly all on metals, had a median error of 26% (0.53 eV; always guessing the measured median gives 15%), too strong in 21 of 26, with the right sign in 48 of 62 changes over 0.1 eV. Whether the flat cluster of six is the lower gave the observed wetting in 50 of 59 pairs, and wrongly said 'wets' in 9 and 'does not wet' in 0, while guessing that metals alone are wetted gets 50. No nitride, silica or passivated face was among these. A search of twice the effort from another seed, on 25 random pairs of this sort, ended over 0.1 eV lower for 8 of 129 structures and as much higher for 1 (by at most 1.2 eV, or 11% of that one's binding against free atoms). It found 6 forms that the first hadn't, and missed 3. With a denser mesh (and a metal one layer thicker) or a wider sheet, the binding per atom of 12 clusters of four against free atoms moved by at most 0.09 eV (2%). Heaped less flat moved by at most 0.11 eV (10% of its mean size), but for one case whose new search missed the lowest heap, by 2.0 eV.", "doubts": ["Some of these results are doubtful; see the notes after them."], "note": "Its flat form's atoms differ in height by 1.3 Å, so that form isn't a level layer.", "energies_eV": {"heaped less flat, for the whole cluster (positive if flat is lower)": {"r²SCAN+rVV10": -0.98, "PBEsol": -1.46}, "binding per atom, against lone adatoms": {"r²SCAN+rVV10": 2.69, "PBEsol": 3.5, "rev-vdW-DF2": 3.14}, "binding of the last atom, against a lone adatom": {"r²SCAN+rVV10": 3.68, "PBEsol": 4.54, "rev-vdW-DF2": 4.12}, "energy per atom over the bulk metal": {"r²SCAN+rVV10": 2.93, "PBEsol": 2.78, "rev-vdW-DF2": 2.61}, "binding per atom, against free atoms": {"r²SCAN+rVV10": 5.42, "PBEsol": 6.36, "rev-vdW-DF2": 6.12}, "binding against two clusters, of 3 and 2 atoms": {"r²SCAN+rVV10": 3.77, "PBEsol": 4.51, "rev-vdW-DF2": 3.99}}, "agreement_on_the_sign": {"heaped less flat, for the whole cluster (positive if flat is lower)": "all 2 methods agree", "binding per atom, against lone adatoms": "all 3 methods agree"}, "changes_of_form": ["In rev-vdW-DF2 the flat cluster reacted with the surface."], "reacted_over_the_lowest_intact_in_r²SCAN+rVV10_eV": -1.84, "structures_in_r²SCAN+rVV10": {"surface_cell_ang": [[12.9, 0.0], [0.0, 10.39]], "flat": {"shape": "three-dimensional", "raised_atoms": 0, "distances_between_neighbours_ang": [2.37, 2.37, 2.41, 2.43, 2.72, 2.72], "each_atom's_nearest_in_the_slab_ang": ["O 1.94", "Zn 2.68, Zn 2.68", "O 1.90, O 1.90", "Zn 2.77, Zn 2.77", "O 1.94"], "heights_over_the_clean_slab's_highest_atom_but_H_ang": [1.45, 2.37, 1.27, 2.56, 1.44], "largest_move_of_a_slab_atom_but_H_ang": 0.76, "bader_charge_e": 1.92, "atoms'_Hirshfeld_moments_muB": [0.3, 0.9, -0.5, 0.5, 0.3], "moment_of_the_cell_muB": 2.0, "highest_filled_and_lowest_empty_level_on_the_mesh_from_the_vacuum_eV": [-4.28, -4.15], "binding_within_the_cluster_lifted_off_and_frozen_eV": 14.33, "binding_of_that_frozen_cluster_to_the_slab_eV": 11.79, "distance_to_its_periodic_image_ang": 4.4, "atoms_from_its_middle_ang": ["W -1.21 -1.00 -0.37", "W 0.00 1.27 0.55", "W 0.00 3.43 -0.55", "W 0.01 -2.71 0.74", "W 1.20 -0.99 -0.37"], "nearest_slab_atoms_ang": ["O -1.52 3.80 -1.63", "O 1.52 3.80 -1.63", "O 1.67 -1.42 -2.21", "O -1.66 -1.42 -2.21", "Zn 0.00 4.52 -2.97", "Zn -1.55 1.53 -1.62", "Zn 1.56 1.53 -1.62", "Zn -1.46 -3.49 -1.48", "Zn 1.47 -3.49 -1.48", "Zn 0.00 -0.70 -3.02", "O 0.00 1.23 -2.92", "Zn -3.39 -0.74 -2.82", "Zn 3.39 -0.74 -2.82"]}, "heaped": {"shape": "three-dimensional", "raised_atoms": 1, "distances_between_neighbours_ang": [2.32, 2.38, 2.39, 2.4, 2.47, 2.5, 2.63, 2.83, 3.0], "each_atom's_nearest_in_the_slab_ang": ["O 2.05", "O 4.27", "O 2.11", "O 2.02", "Zn 2.91, O 3.11"], "heights_over_the_clean_slab's_highest_atom_but_H_ang": [1.64, 3.61, 1.56, 1.66, 2.71], "largest_move_of_a_slab_atom_but_H_ang": 0.3, "bader_charge_e": 1.63, "atoms'_Hirshfeld_moments_muB": [0.0, 0.0, 0.0, 0.0, 0.0], "moment_of_the_cell_muB": 0.0, "highest_filled_and_lowest_empty_level_on_the_mesh_from_the_vacuum_eV": [-3.44, -3.19], "binding_within_the_cluster_lifted_off_and_frozen_eV": 18.87, "binding_of_that_frozen_cluster_to_the_slab_eV": 8.23, "distance_to_its_periodic_image_ang": 7.9, "atoms_from_its_middle_ang": ["W -1.42 -1.08 -0.60", "W -0.55 0.19 1.37", "W -0.51 1.39 -0.68", "W 0.89 -1.27 -0.57", "W 1.59 0.77 0.47"], "nearest_slab_atoms_ang": ["O 1.44 -2.58 -2.00", "O -1.93 -2.51 -1.97", "O -1.69 2.47 -2.05", "O 1.18 2.49 -2.08", "Zn -1.92 0.58 -2.71", "Zn 1.41 0.57 -2.43", "Zn -0.24 -1.89 -3.15", "O -0.22 0.03 -3.49", "Zn -0.23 3.24 -3.20"]}, "reacted": {"shape": "three-dimensional", "distances_between_neighbours_ang": [2.31, 2.38, 2.47, 2.48, 2.49, 2.52, 2.9, 2.91, 3.07], "each_atom's_nearest_in_the_slab_ang": ["O 1.80", "O 1.80", "Zn 2.72", "O 2.16", "O 3.82"], "heights_over_the_clean_slab's_highest_atom_but_H_ang": [1.35, 1.39, 2.5, 1.34, 3.25], "slab_bonds_parted": {"O–Zn": 6}, "largest_move_of_a_slab_atom_but_H_ang": 2.57, "bader_charge_e": 2.13, "atoms'_Hirshfeld_moments_muB": [0.0, 0.0, 0.0, 0.0, 0.0], "moment_of_the_cell_muB": 0.0, "highest_filled_and_lowest_empty_level_on_the_mesh_from_the_vacuum_eV": [-4.31, -3.34], "distance_to_its_periodic_image_ang": 7.8, "atoms_from_its_middle_ang": ["W 1.50 1.23 -0.62", "W -0.97 1.29 -0.57", "W -1.60 -0.85 0.53", "W 0.39 -1.46 -0.63", "W 0.68 -0.21 1.29"], "nearest_slab_atoms_ang": ["O -1.62 2.96 -0.36", "O 2.14 2.90 -0.38", "O 0.32 -1.68 -2.77", "Zn 2.21 -0.60 -2.27", "Zn -1.61 -0.68 -2.18", "Zn 0.24 1.59 -2.94", "Zn -2.83 1.56 -2.79", "Zn 3.44 1.59 -2.83", "Zn 0.27 -3.74 -2.83", "Zn -1.34 4.22 -1.86", "Zn 1.89 4.23 -1.85"]}}, "lone_adatom": {"binding_against_the_free_atom_eV": {"r²SCAN+rVV10": 2.73, "PBEsol": 2.86, "rev-vdW-DF2": 2.98}, "in_r²SCAN+rVV10": {"each_atom's_nearest_in_the_slab_ang": ["O 1.96"], "heights_over_the_clean_slab's_highest_atom_but_H_ang": [1.66], "largest_move_of_a_slab_atom_but_H_ang": 0.61, "bader_charge_e": 0.5, "atoms'_Hirshfeld_moments_muB": [3.8], "moment_of_the_cell_muB": 4.0, "highest_filled_and_lowest_empty_level_on_the_mesh_from_the_vacuum_eV": [-4.69, -3.92]}}, "free_atom's_unpaired_electrons": {"r²SCAN+rVV10": 6.0, "PBEsol": 6.0, "rev-vdW-DF2": 6.0, "HSE06+D3(BJ)": 6.0}, "bulk_metal_cohesive_energy_eV": {"r²SCAN+rVV10": 8.35, "PBEsol": 9.14, "rev-vdW-DF2": 8.73}, "clean_slab_in_r²SCAN+rVV10": {"band_edges_from_the_vacuum_on_a_2x2_mesh_through_Gamma_eV": [-5.91, -4.65]}, "other_runs": "Those of the lone adatom, the clean slab and the other references are in this pair's record of two atoms, and each smaller cluster's in its own.", "notes_on_the_results": {"doubts": ["With 5 W a learned potential gave a lower structure that came too near its periodic image, such as an endless chain, so a larger cell may hold a lower and longer shape.", "With 1, 2, 3, 4 and 5 W a reacted structure lies lower in r²SCAN+rVV10, so the intact ones that the energies use are only metastable.", "The program questioned the state or energy of the flat cluster of 4 in HSE06+D3(BJ) (gap_may_close) and the heaped cluster of 4 in HSE06+D3(BJ) (gap_may_close)."]}, "run_times": ["relaxations with a learned potential, and not DFT, 5 runs (133 atoms): 1 to 28 s each on one shared H100.", "search for a cluster's structures on the learned potential PET-MAD-S v1.6.0 (133 atoms): 798 s on 8 vCPUs (Intel Xeon).", "search for a cluster's structures on the learned potential PET-OMat-S v1.0.0 (133 atoms): 557 s on 8 vCPUs (Intel Xeon).", "r²SCAN+rVV10 points of a first look at a cluster, in the DFT code, 13 runs (133 atoms): 344 to 2,140 s each on 8 vCPUs (AMD EPYC, AMD EPYC 9755, Intel Xeon).", "r²SCAN+rVV10 points of a first look at a cluster (first steps chosen on PET-MAD-S v1.6.0, corrected to them), in the DFT code, 6 runs (133 atoms): 401 to 2,095 s each on 8 vCPUs (AMD EPYC, AMD EPYC 9755, Intel Xeon).", "r²SCAN+rVV10 points of a first look at a cluster (first steps chosen on PET-OMat-S v1.0.0, corrected to them), in the DFT code, 12 runs (133 atoms): 581 to 1,811 s each on 8 vCPUs (AMD EPYC, Intel Xeon).", "r²SCAN+rVV10 points that relax a cluster (first steps chosen on PET-OMat-S v1.0.0, corrected to them), in the DFT code, 4 runs (133 atoms): 551 to 2,078 s each on 8 vCPUs (AMD EPYC, Intel Xeon).", "r²SCAN+rVV10 points that relax a cluster, in the DFT code, 4 runs (133 atoms): 175 to 676 s each on 8 vCPUs (AMD EPYC 9755, Intel Xeon).", "r²SCAN+rVV10 points that relax a cluster (first steps chosen on PET-MAD-S v1.6.0, corrected to them), in the DFT code (133 atoms): 537 s on 8 vCPUs (AMD EPYC 9755).", "r²SCAN+rVV10 points that relax a cluster, with the search for lower states, in the DFT code, 3 runs (133 atoms): 686 to 3,507 s each on 16 vCPUs (AMD EPYC, Intel Xeon, Intel Xeon 6975P-C).", "r²SCAN+rVV10 points that relax a cluster, with the search for lower states (first steps chosen on PET-OMat-S v1.0.0, corrected to them), in the DFT code (133 atoms): 2,191 s on 16 vCPUs (AMD EPYC).", "PBEsol points that relax a cluster, with the search for lower states, in the DFT code, 2 runs (133 atoms): 303 to 1,040 s each on 16 vCPUs (AMD EPYC).", "rev-vdW-DF2 points that relax a cluster, with the search for lower states, in the DFT code, 2 runs (133 atoms): 763 to 1,646 s each on 16 vCPUs (Intel Xeon).", "r²SCAN+rVV10 single points of a cluster lifted off its slab, with the search for lower states, in the DFT code, 2 runs (5 atoms): 243 to 831 s each on 8 vCPUs (AMD EPYC 9755)."]}